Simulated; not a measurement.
{"material": "amorphous As₂₉Ge₂₆S₂₈.₄Se₁₆.₆", "family": "chalcogenide glasses", "design": {"Ge": 26, "As": 29, "Sb": 0, "Si": 0, "Ga": 0, "chalcogens": {"S": 63, "Se": 37}}, "nominal_atomic_percent": {"As": 29, "Ge": 26, "S": 28.35, "Se": 16.65}, "method": "One small cell of this glass, which a learned potential quenched from the melt. r²SCAN-D3 in the DFT code relaxed the atoms without spin, in a cell whose volume the potential had set, and HSE06 was run on the result. A gap lies between a cell's highest filled and lowest empty levels at Γ. The gap without tail states leaves about four orbitals per hundred atoms out of each band. The formation energy is from the elements' crystals, with no correction. The quench is many orders of magnitude faster than any real melt's, and the glass has no hydrogen or pores, so a deposited film may be denser or lighter. This composition may crystallise or unmix when it is really melted. In tests r²SCAN-D3 lowered the potential's resting cells by 20 to 75 meV/atom, so the potential's structures are approximate.", "check_against_measurements": "None of these values has been checked against measurements.", "atoms_in_the_cell": {"As": 24, "Ge": 21, "S": 23, "Se": 13}, "shows_crystalline_order": false, "formation_energy_ev_per_atom": -0.101, "r2scan_gap_ev": 1.137, "r2scan_gap_without_tail_states_ev": 1.59, "hse06_gap_ev": 1.507, "hse06_gap_without_tail_states_ev": 2.056, "relaxation": {"converged": true, "steps": 12, "energy_change_ev": -1.687, "largest_force_left_ev_per_angstrom": 0.032}, "structure_from_the_learned_potential": {"cubic_cell_side_angstrom": 13.025, "positions_angstrom": {"As": [[2.962, 3.212, 3.844], [9.219, 0.413, 1.267], [10.816, 0.929, 3.104], [9.381, 2.654, 0.142], [2.571, 0.901, 2.988], [9.174, 7.04, 0.817], [0.738, 7.68, 12.44], [7.581, 3.916, 1.366], [7.718, 5.573, 12.491], [11.169, 12.677, 12.926], [10.871, 5.293, 6.521], [4.801, 10.604, 0.246], [0.99, 11.842, 10.871], [12.68, 9.812, 11.715], [0.329, 5.233, 6.358], [0.935, 5.916, 8.772], [10.604, 11.964, 4.669], [4.696, 5.451, 1.903], [8.29, 7.626, 6.271], [3.229, 5.059, 8.379], [4.181, 7.091, 7.283], [10.631, 4.497, 4.205], [10.634, 10.223, 0.004], [9.229, 2.426, 4.342]], "Ge": [[3.925, 4.892, 10.708], [9.708, 11.392, 9.872], [6.913, 10.324, 8.075], [3.097, 2.191, 6.071], [0.481, 3.93, 3.873], [0.767, 2.882, 6.994], [12.332, 5.902, 11.148], [5.84, 0.609, 5.432], [6.574, 6.782, 7.908], [3.145, 1.609, 11.86], [4.858, 0.831, 2.089], [10.465, 3.167, 7.691], [6.862, 4.292, 8.582], [11.174, 5.765, 0.338], [2.345, 8.353, 3.073], [5.664, 6.783, 0.068], [5.212, 6.829, 3.845], [8.849, 5.561, 2.765], [12.995, 10.092, 3.753], [12.104, 8.814, 9.55], [4.261, 11.8, 10.035]], "S": [[4.153, 7.008, 11.436], [7.962, 12.179, 8.745], [10.765, 7.101, 9.995], [12.912, 2.051, 5.071], [4.381, 8.89, 3.861], [5.884, 11.654, 11.555], [4.266, 5.703, 5.486], [6.001, 2.052, 3.564], [0.964, 8.148, 8.471], [9.053, 9.98, 11.462], [3.549, 0.893, 9.775], [12.323, 2.309, 8.61], [5.192, 2.336, 6.872], [2.278, 3.716, 11.716], [7.487, 6.883, 4.156], [5.864, 3.794, 10.629], [10.519, 0.218, 10.831], [7.522, 9.707, 5.999], [9.579, 1.568, 6.382], [1.478, 10.204, 2.083], [12.581, 7.276, 1.316], [2.688, 10.364, 10.713], [10.81, 10.167, 3.262]], "Se": [[12.958, 11.92, 5.225], [5.803, 11.714, 2.145], [4.696, 11.108, 7.801], [7.094, 8.449, 9.528], [1.655, 0.041, 12.879], [11.055, 10.408, 8.189], [9.018, 3.641, 9.491], [6.466, 8.905, 0.664], [2.452, 6.269, 1.876], [5.167, 1.968, 0.052], [11.372, 3.526, 1.183], [3.227, 12.925, 5.148], [0.754, 8.134, 4.82]]}}, "structure_relaxed_by_dft": {"cubic_cell_side_angstrom": 13.025, "positions_angstrom": {"As": [[3.127, 3.235, 3.863], [9.032, 0.467, 1.291], [10.677, 0.899, 3.101], [9.288, 2.724, 0.261], [2.464, 0.995, 2.981], [9.32, 7.025, 0.797], [0.859, 7.997, 12.729], [7.521, 3.995, 1.495], [7.767, 5.534, 12.556], [11.052, 12.822, 13.001], [11.053, 5.371, 6.331], [4.691, 10.397, 0.228], [0.917, 11.952, 10.958], [12.638, 9.926, 11.783], [0.495, 5.191, 6.1], [0.74, 5.893, 8.638], [10.384, 12.019, 4.724], [4.633, 5.453, 1.899], [8.128, 7.663, 6.182], [3.064, 5.071, 8.276], [4.228, 6.997, 7.214], [10.724, 4.476, 4.079], [10.579, 10.384, 0.053], [9.163, 2.548, 4.276]], "Ge": [[4.025, 4.81, 10.494], [9.645, 11.501, 9.895], [6.912, 10.273, 8.076], [3.051, 2.093, 6.006], [0.727, 4.047, 3.602], [0.724, 2.81, 6.677], [12.76, 6.131, 11.246], [5.684, 0.251, 5.489], [6.601, 6.606, 7.938], [3.212, 1.555, 11.883], [4.754, 0.712, 2.104], [10.585, 3.311, 7.636], [7.096, 3.996, 8.343], [11.365, 5.801, 0.268], [2.305, 8.351, 3.301], [5.674, 6.718, 0.032], [5.251, 6.777, 3.841], [8.897, 5.629, 2.798], [12.942, 10.207, 4.003], [12.073, 8.87, 9.611], [4.174, 11.711, 10.05]], "S": [[4.194, 6.885, 11.371], [7.877, 12.201, 8.725], [10.923, 7.114, 10.18], [12.76, 2.224, 4.757], [4.357, 8.808, 4.035], [5.75, 11.564, 11.58], [4.755, 5.483, 5.565], [6.145, 1.569, 3.587], [0.999, 8.146, 8.681], [9.024, 10.132, 11.524], [3.389, 0.766, 9.789], [12.44, 2.279, 8.419], [4.981, 1.964, 7.011], [2.402, 3.634, 11.595], [7.498, 7.263, 3.951], [5.963, 3.77, 10.453], [10.604, 0.271, 10.838], [7.4, 9.802, 5.942], [9.335, 1.86, 6.4], [1.486, 10.246, 2.367], [12.551, 7.403, 1.459], [2.493, 10.388, 10.67], [10.812, 10.232, 3.337]], "Se": [[12.721, 12.03, 5.447], [5.663, 11.553, 2.082], [4.617, 10.854, 7.898], [7.396, 8.387, 9.388], [1.651, 0.119, 12.994], [11.053, 10.487, 8.239], [9.295, 3.809, 9.541], [6.505, 8.853, 0.566], [2.403, 6.343, 1.97], [5.216, 1.876, 0.073], [11.486, 3.447, 1.024], [3.075, 12.83, 5.017], [0.707, 8.249, 5.061]]}}, "run_times": ["a learned potential's quench at 0.5 K/ps in LAMMPS, 4 melts to a run, 4 runs (399 to 400 atoms): 7,908 to 7,999 s each on 4 vCPUs (AMD EPYC).", "a learned potential's quench of 6 small cells in LAMMPS (82 atoms): 294 s on 4 vCPUs (AMD EPYC).", "r²SCAN-D3 relaxation, 6 runs (77 to 82 atoms): 85 to 122 s each on 16 vCPUs (AMD EPYC).", "r²SCAN-D3 single point, 6 runs (77 to 82 atoms): 7 to 37 s each on 16 vCPUs (AMD EPYC, Intel Xeon).", "HSE06 single point, 6 runs (77 to 82 atoms): 21 to 79 s each on 16 vCPUs (AMD EPYC, Intel Xeon)."]}